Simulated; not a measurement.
{"property": "nucleation of a metal on a surface: a small cluster", "metal": "Pt", "atoms": 3, "substrate": "bare C54-TiSi₂(001)", "series": ["Pt clusters on bare C54-TiSi₂(001), by the number of atoms", "Clusters of 3 atoms on bare C54-TiSi₂(001), by the metal", "Clusters of 3 Pt atoms, by the substrate"], "slab": "The slab was cut from the bulk crystal, with 4 atomic layers. The lowest 2 are held at the bulk's places. Its cell has 96 atoms. This four-layer slab takes a slight (2×1) distortion, which is calculated and not a measured one. This clean face is only metastable. ", "method": "Plane-wave PAW DFT, with a dipole correction, a 3×3 k-mesh and 0.15 eV of Gaussian smearing, from which the energies are extrapolated to none. r²SCAN+rVV10 (cutoff 570 eV) chose the structures. RPBE (420 eV) and PBEsol (420 eV) relaxed those again wherever they give a value, with no wider search. All are on r²SCAN+rVV10's lattice. In the DFT code each final energy had a search for lower electronic states with collinear spins, which doesn't try every magnetic order. There is no spin–orbit, zero-point or thermal term, and no vibrations were calculated. The free atom is in each method's lowest state, which needn't be the real atom's.", "search": "The learned potentials PET-MAD-S v1.6.0 and PET-OMat-S v1.0.0 (with D3) and a third one relaxed 594 random, grown and altered starts, some of them as deep as the lone adatom, and any that split or came within 4.3 Å of its periodic image was dropped. r²SCAN+rVV10 at 450 eV on a 2×2 k-mesh shifted off Γ began to relax 15 of their low structures, and went on with 5, of which 2 had the full settings. A potential also chose some of the relaxations' steps, but every structure here ends on DFT's own forces (at most 0.06 eV/Å, or 0.08 in the other relaxed methods). The lone adatom was relaxed from a structure that another search had found.", "definitions": "On the learned potentials most of this metal's clusters break bonds of this surface, so flat and heaped ones aren't compared. The energies are of the lowest structure that was met by relaxing clusters onto the surface, and include any reaction, so the binding against free atoms is only a lower bound. A positive binding is a gain.", "known_errors": "This method missed our own marks against measurements. In r²SCAN+rVV10, dimers' binding on metals had a median error of 47% (0.09 eV; always guessing the measured median gives 34%), too strong in 6 of 14, with the right sign in 10 of 11 changes over 0.1 eV. Lone atoms' binding, nearly all on metals, had a median error of 26% (0.53 eV; always guessing the measured median gives 15%), too strong in 21 of 26, with the right sign in 48 of 62 changes over 0.1 eV. Whether the flat cluster of six is the lower gave the observed wetting in 50 of 59 pairs, and wrongly said 'wets' in 9 and 'does not wet' in 0, while guessing that metals alone are wetted gets 50. No nitride, silica or passivated face was among these. A search of twice the effort from another seed, on 5 random pairs of this sort, ended over 0.1 eV lower for 3 of 10 structures and as much higher for 1 (by at most 0.6 eV, or 4% of that one's binding against free atoms).", "doubts": ["Some of these results are doubtful; see the notes after them."], "energies_eV": {"binding per atom, against lone adatoms": {"r²SCAN+rVV10": -0.04, "RPBE": 0.1, "PBEsol": -0.08}, "energy per atom over the bulk metal": {"r²SCAN+rVV10": -1.97, "RPBE": -1.68, "PBEsol": -1.68}, "binding per atom, against free atoms": {"r²SCAN+rVV10": 8.08, "RPBE": 6.51, "PBEsol": 8.09}}, "agreement_on_the_sign": {"binding per atom, against lone adatoms": "the methods disagree"}, "structures_in_r²SCAN+rVV10": {"surface_cell_ang": [[12.55, 0.0], [-1.76, 12.49]], "lowest": {"shape": "a line", "distances_between_neighbours_ang": [2.7, 2.7], "each_atom's_nearest_in_the_slab_ang": ["Si 2.33, Si 2.39, Si 2.40, Si 2.40, Si 2.58", "Si 2.42, Si 2.42, Si 2.46, Si 2.46, Ti 2.66, Ti 2.66", "Si 2.33, Si 2.39, Si 2.40, Si 2.40, Si 2.58"], "heights_over_the_clean_slab's_highest_atom_but_H_ang": [-0.26, -0.2, -0.26], "slab_bonds_parted": {"Si–Si": 10, "Si–Ti": 4}, "largest_move_of_a_slab_atom_but_H_ang": 1.59, "bader_charge_e": -5.71, "atoms'_Hirshfeld_moments_muB": [0.0, 0.0, 0.0], "moment_of_the_cell_muB": 0.0, "work_function_eV": 4.5, "binding_within_the_cluster_lifted_off_and_frozen_eV": 5.03, "binding_of_that_frozen_cluster_to_the_slab_eV": 19.21, "distance_to_its_periodic_image_ang": 7.5, "atoms_from_its_middle_ang": ["Pt -2.60 -0.72 -0.02", "Pt 0.00 0.00 0.04", "Pt 2.60 0.72 -0.02"], "nearest_slab_atoms_ang": ["Si -3.72 -0.33 -2.03", "Si 3.73 0.33 -2.03", "Si -1.78 1.20 1.15", "Si 1.78 -1.20 1.15", "Si -2.99 -2.72 1.25", "Si 2.99 2.72 1.25", "Si 4.91 1.37 0.18", "Si -4.91 -1.37 0.18", "Si -0.92 -1.15 -1.93", "Si 0.92 1.15 -1.93", "Ti 0.45 2.60 0.38", "Ti -0.45 -2.60 0.38", "Ti 2.75 3.09 -1.86", "Ti -2.75 -3.09 -1.86", "Ti 1.80 -1.57 -1.82", "Ti -1.80 1.57 -1.82", "Ti 5.02 -1.32 0.08", "Ti -5.02 1.32 0.08"]}}, "lone_adatom": {"binding_against_the_free_atom_eV": {"r²SCAN+rVV10": 8.12, "RPBE": 6.41, "PBEsol": 8.17}, "in_r²SCAN+rVV10": {"each_atom's_nearest_in_the_slab_ang": ["Si 2.33, Si 2.37, Si 2.38, Si 2.40, Si 2.58, Ti 2.67"], "heights_over_the_clean_slab's_highest_atom_but_H_ang": [-0.42], "slab_bonds_parted": {"Si–Si": 4, "Si–Ti": 1}, "largest_move_of_a_slab_atom_but_H_ang": 1.56, "bader_charge_e": -2.33, "atoms'_Hirshfeld_moments_muB": [0.0], "moment_of_the_cell_muB": 0.0, "work_function_eV": 4.1}}, "free_atom's_unpaired_electrons": {"r²SCAN+rVV10": 2.0, "RPBE": 2.0, "PBEsol": 2.0}, "bulk_metal_cohesive_energy_eV": {"r²SCAN+rVV10": 6.11, "RPBE": 4.83, "PBEsol": 6.41}, "clean_slab_in_r²SCAN+rVV10": {"work_function_eV": 3.84}, "other_runs": "Those of the lone adatom, the clean slab and the other references are in this pair's record of two atoms, and each smaller cluster's in its own.", "notes_on_the_results": {"doubts": ["Under the lowest cluster, a slab atom over 4.5 Å away moved by 0.7 Å, so its energy may include a change of the surface itself.", "On the learned potentials, bonds of the slab parted under 94% of the clusters of four that were let down on it. Such structures are many, so a lower one may well have been missed, for the lone adatom too.", "The program questioned the state or energy of the free atom in PBEsol (fractionally_occupied_shell)."]}, "run_times": ["relaxations with a learned potential, and not DFT, 2 runs (99 atoms): 9 to 24 s each on one shared H100.", "search for a cluster's structures on the learned potential PET-MAD-S v1.6.0 (99 atoms): 935 s on 8 vCPUs (AMD EPYC).", "search for a cluster's structures on the learned potential PET-OMat-S v1.0.0 (99 atoms): 504 s on 8 vCPUs (Intel Xeon).", "r²SCAN+rVV10 points of a first look at a cluster, in the DFT code, 4 runs (99 atoms): 10 to 13 s each on one H100.", "r²SCAN+rVV10 points of a first look at a cluster (first steps chosen on PET-MAD-S v1.6.0, corrected to them), in the DFT code, 5 runs (99 atoms): 20 to 31 s each on one H100.", "r²SCAN+rVV10 points of a first look at a cluster (first steps chosen on PET-OMat-S v1.0.0, corrected to them), in the DFT code, 6 runs (99 atoms): 16 to 22 s each on one H100.", "r²SCAN+rVV10 points that relax a cluster (first steps chosen on PET-MAD-S v1.6.0, corrected to them), in the DFT code, 3 runs (99 atoms): 15 to 27 s each on one H100.", "r²SCAN+rVV10 points that relax a cluster, with the search for lower states (first steps chosen on PET-MAD-S v1.6.0, corrected to them), in the DFT code (99 atoms): 77 s on one H100.", "search for a cluster's structures at the lone adatom's depth, on the learned potential PET-MAD-S v1.6.0, 2 runs (99 atoms): 143 to 146 s each on 16 vCPUs (Intel Xeon).", "search for a cluster's structures at the lone adatom's depth, on the learned potential PET-OMat-S v1.0.0, 2 runs (99 atoms): 98 to 186 s each on 16 vCPUs (AMD EPYC, Intel Xeon).", "r²SCAN+rVV10 points that relax a cluster (first steps chosen on PET-OMat-S v1.0.0, corrected to them), in the DFT code, 2 runs (99 atoms): 23 to 29 s each on one H100.", "r²SCAN+rVV10 points that relax a cluster, with the search for lower states (first steps chosen on PET-OMat-S v1.0.0, corrected to them), in the DFT code (99 atoms): 80 s on one H100.", "RPBE points that relax a cluster, with the search for lower states (first steps chosen on PET-OMat-S v1.0.0, corrected to them), in the DFT code (99 atoms): 38 s on one H100.", "PBEsol points that relax a cluster, with the search for lower states (first steps chosen on PET-OMat-S v1.0.0, corrected to them), in the DFT code (99 atoms): 42 s on one H100.", "r²SCAN+rVV10 single points of a cluster lifted off its slab, with the search for lower states, in the DFT code (3 atoms): 23 s on one H100."]}